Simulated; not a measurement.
{"material": "I4₁md NbAs(001) on Pnma NaMgF₃(101)", "family": "metals on semiconductors and insulators", "design": {"substrate": "NaMgF3", "film": "NbAs", "fit": 1}, "method": "One abrupt interface between two stoichiometric slabs in vacuum, at 0 K, with the film strained to the substrate. The bulk runs that line the slabs up are on that build too, but HSE06's edges are from an earlier one, and keep the places that they have there against the middle of r²SCAN+rVV10's gap. Indices are on the axes of each space group's standard setting. Each crystal was relaxed beforehand in r²SCAN+rVV10 in VASP. The learned potential PET-MAD ranked its faces and endings, and with D3 chose the arrangement, and but for magnetic metals and some other magnets set the film's thinning and inner displacements and each slab's far face, which DFT holds as they are. On earlier builds of our DFT code (PAW, 480 eV, dipole correction), r²SCAN+rVV10 first relaxed up to 6 Å on each side of the interface, and the same atoms of each slab alone, for up to three pairs of endings. The reported pair is the one that then had the highest work of separation less the cost of its two cuts, which is the potential's less what the bare slabs gain in DFT. The (001) of NbAs is cut with its metal outermost. Wherever its bare slab's outer plane isn't yet wholly of As, the method starts that slab again with its outer bilayer slid and turned over, so that each Nb lies over an atom of As in the next bilayer, and each As over one of Nb. The film is then joined to the substrate again. PET-MAD, with D3, tries 48 placings of the two relaxed slabs as rigid bodies, and r²SCAN+rVV10 relaxes the best. That cell ends 1.35 J/m² below the first, so it's reported, and its positions from the learned potential are that placing's. In the reported joined cell, NbAs's outer plane is wholly of As. The other bare slab is the search's own, and may not be its lowest. Band edges are those of the unstrained bulk crystals in HSE06, plus any spin–orbit shift, lined up by the atoms' potentials in each slab's middle, and followed to the interface along any field there.", "check_against_measurements": {"summary": "The barriers were compared with published measurements on 249 pairs, whatever face was measured and with a pair's two barriers related by its measured gap, and were 0.45 eV off for electrons and 0.53 for holes (root mean square), with the largest misses on wide gaps. Their differences between two substrates under one metal beat predicting none, though for electrons only narrowly without the gaps of over 5 eV, but those between two metals on one substrate didn't: they were 0.44 eV off against 0.38, though 70% of those measured at 0.2 eV or more had the right sign. The works were compared with those of 62 pairs, mostly from liquid drops on ceramics or glass and then raised by 28% (the median by which the solid metals' calculated surface energies exceed their liquids' measured surface tensions), and were 0.76 J/m² too high on average, most of all on nitrides, SiC and diamond, and their differences were worse than predicting none (1.04 against 0.54 J/m²). The dipole is unchecked. Where two metals' barriers were calculated to differ by 0.65 eV or more, the measured difference was typically a third of that, so a ranking of metals is the calculation's, and may not hold in real contacts. The 25 electron barriers that were calculated at 0.6 eV or less, with 1.5 eV or more for holes, were 0.5 eV too low on average. About a fifth of the library was added after this comparison: most of its magnets, ordered alloys and semimetals, every crystal of over 24 atoms, and those with Pr, Nd or a noble gas. Eleven electron barriers with those metals, seven of them Cr's, were then 0.77 eV off, or 0.43 without Cr on BN, which was 2.2 eV too low. Three more were stopped unfinished.", "properties": {"electron barrier": {"bar": "missed, with an error in a change of substrate of 0.63 eV, against a bar of 0.40 and 1.31 for predicting no change", "least_change_taken_as_resolved": "0.65 eV"}, "hole barrier": {"bar": "missed, with an error in a change of substrate of 0.80 eV, against a bar of 0.40 and 1.71 for predicting no change", "least_change_taken_as_resolved": "0.8 eV"}}, "failed": {"a barrier's change between two metals on one substrate": "an error of 0.44 eV, against a bar of 0.40 and 0.38 for predicting no change", "work of separation": "an error in a change of 1.04 J/m², against a bar of 0.45 and 0.54 for predicting no change"}}, "known_limit": "Against measurements of liquid metals on crystals with a gap, this method's works of separation did worse than predicting no change. They are those of ideal, clean faces, and can be many times the measured ones, above all on diamond, SiC and nitrides.", "warnings": ["Nothing tests how far the two crystals would react in time, or whether this interface could be grown. Other faces, endings or oxygen contents can give very different values."], "caution": "Some of these results are doubtful; see the notes after them.", "substrate": {"formula": "NaMgF3", "space_group": "Pnma", "lattice_lengths_A": [5.442, 7.553, 5.269], "face": "(101)", "cells_in_the_ending": 1, "outer_planes_before_relaxing": "F₄, Mg₄F at 0.5 Å, F₃ at 0.9 Å, Na₂F₄ at 2.3 Å", "on_the_relaxed_bare_face": "each element's outermost atom lies at a depth of 0.0 Å for F, 0.6 Å for Mg and 2.1 Å for Na", "hse06_gap_eV": 9.61, "r2scan_rvv10_gap_without_spin_orbit_coupling_eV": 8.15, "spin_orbit_coupling_included": false, "bare_ionisation_energy_eV": 9.72, "bare_electron_affinity_eV": 0.11}, "film": {"formula": "NbAs", "space_group": "I4_1md", "lattice_lengths_A": [3.454, 3.454, 11.718], "face": "(001)", "cells_in_the_ending": 1, "outer_planes_before_relaxing": "Nb, As at 1.0 Å, Nb at 2.9 Å", "on_the_relaxed_bare_face": "each element's outermost atom lies at a depth of 0.0 Å for As and 1.1 Å for Nb", "note": "The lattice lengths are the unstrained crystal's, and the bare levels the strained film's.", "bare_work_function_eV": 4.39}, "fit": "5 cells of NbAs(001) on 1 of NaMgF₃(101), with [120] along [010], in 57.2 Å² and 140 atoms; the film is strained by −1.9% and −2.2% in the plane and +2.3% along its normal", "values": {"electron_barrier_eV": 4.17, "hole_barrier_eV": 5.44, "work_of_separation_J_per_m2": 0.34, "shortest_distance_across_A": 3.0, "interface_dipole_eV": 0.11}, "standard_errors": {}, "definitions": {"electron_barrier_eV": "The substrate's conduction edge less the Fermi level.", "hole_barrier_eV": "The Fermi level less the substrate's valence edge.", "work_of_separation_J_per_m2": "The energy to part the interface into two relaxed slabs, with the film still strained.", "shortest_distance_across_A": "The shortest distance between an atom of the substrate and one of the film.", "interface_dipole_eV": "How far joining raises the film's levels against the substrate's, from where a common vacuum level puts them."}, "search": ["the learned potential PET-MAD, with D3's dispersion, relaxed 32 placings of 2 pairs of endings, and has a work of separation of 1.22 J/m² for the first joined cell, against its own bare slabs", "NaMgF₃ ends, before relaxing and in one cell of its face, in F₄, Mg₄F at 0.5 Å, F₃ at 0.9 Å, Na₂F₄ at 2.3 Å", "NbAs ends, before relaxing and in one cell of its face, in Nb, As at 1.0 Å, Nb at 2.9 Å"], "other_endings": ["ranked 0.20 J/m² behind, before the first pair was started again, was the pair with NaMgF₃ ending in Na₂F₄, Na₂ at 0.5 Å, F₄ at 1.8 Å, Mg₄F at 2.2 Å", "only the first pair of endings was started again, so the others' values aren't given"], "bonding": "shortest distance across 3.00 Å (As–F, the film's atom first); contacts within 1.17 times their covalent radii and 0.7 Å of both atoms' shortest: none", "structure": {"cell_A": [[7.553, 0.0, 0.0], [0.0, 7.575, 0.0], [0.0, 0.0, 43.2]], "symbols": "Na Na F F F F Na Na F F F F Mg Mg Mg Mg F F F F Na Na F F F F Na Na F F F F Mg Mg Mg Mg F F F F Na Na F F F F Na Na F F F F Mg Mg Mg Mg F F F F Na Na F F F F Na Na F F F F Mg Mg Mg Mg F F F F Na Na F F F F Na Na F F F F Mg Mg Mg Mg F F F F As Nb As Nb As Nb As Nb As Nb As Nb As Nb As Nb As Nb As Nb As Nb As Nb As Nb As Nb As Nb As Nb As Nb As Nb As Nb As Nb", "substrate_atoms": 100, "positions_from_the_learned_potential_A": [[1.89, 5.06, 6.62], [1.88, 0.77, 6.71], [4.1, 3.56, 6.68], [7.22, 3.55, 6.68], [3.42, 6.7, 6.67], [0.35, 6.7, 6.67], [5.66, 1.81, 6.91], [5.67, 5.25, 6.92], [5.66, 7.38, 8.04], [3.4, 1.41, 8.22], [0.37, 1.41, 8.22], [1.89, 3.78, 8.4], [7.52, 7.08, 8.57], [0.0, 3.31, 8.6], [3.77, 3.31, 8.6], [3.81, 7.09, 8.57], [5.66, 2.84, 8.9], [4.18, 5.21, 8.96], [7.14, 5.2, 8.95], [1.89, 6.85, 9.02], [1.89, 1.3, 10.25], [1.89, 5.01, 10.37], [4.15, 7.51, 10.47], [7.17, 7.51, 10.47], [3.39, 2.99, 10.52], [0.38, 2.99, 10.52], [5.66, 5.51, 10.66], [5.66, 1.62, 10.78], [5.66, 3.65, 11.92], [3.4, 5.31, 12.03], [0.38, 5.31, 12.03], [1.89, 0.11, 12.16], [0.0, 3.42, 12.4], [0.0, 7.21, 12.4], [3.78, 7.21, 12.4], [3.78, 3.42, 12.4], [5.66, 6.73, 12.65], [4.16, 1.53, 12.78], [7.17, 1.53, 12.78], [1.89, 3.19, 12.89], [1.89, 5.21, 14.04], [1.89, 1.32, 14.14], [4.16, 3.85, 14.28], [7.17, 3.85, 14.28], [3.4, 6.9, 14.31], [0.38, 6.9, 14.31], [5.66, 1.85, 14.45], [5.66, 5.54, 14.55], [5.66, 7.56, 15.7], [3.4, 1.65, 15.81], [0.38, 1.65, 15.81], [1.89, 4.02, 15.94], [0.0, 7.33, 16.19], [0.0, 3.54, 16.19], [3.78, 3.54, 16.19], [3.78, 7.33, 16.19], [5.66, 3.06, 16.43], [4.16, 5.44, 16.56], [7.17, 5.44, 16.56], [1.89, 7.1, 16.67], [1.89, 1.55, 17.82], [1.89, 5.23, 17.93], [4.16, 0.19, 18.07], [7.17, 0.19, 18.07], [3.4, 3.23, 18.09], [0.38, 3.23, 18.09], [5.66, 5.76, 18.23], [5.66, 1.87, 18.34], [5.66, 3.9, 19.47], [3.39, 5.56, 19.61], [0.39, 5.56, 19.61], [1.89, 0.39, 19.75], [7.55, 3.66, 19.98], [0.01, 7.46, 19.98], [3.77, 7.46, 19.98], [3.78, 3.66, 19.98], [5.66, 6.97, 20.27], [4.18, 1.77, 20.38], [7.15, 1.77, 20.38], [1.89, 3.42, 20.48], [1.9, 5.41, 21.69], [1.89, 1.62, 21.85], [4.15, 4.12, 21.85], [7.18, 4.12, 21.85], [3.39, 7.15, 21.9], [0.39, 7.15, 21.9], [5.67, 1.99, 22.14], [5.67, 5.78, 22.22], [5.67, 0.15, 23.54], [3.58, 1.87, 23.47], [0.2, 1.86, 23.47], [1.89, 4.01, 23.59], [0.07, 7.5, 23.78], [7.53, 3.8, 23.73], [3.81, 3.8, 23.73], [3.71, 7.5, 23.78], [5.67, 3.42, 24.09], [4.04, 5.65, 24.16], [7.29, 5.65, 24.16], [1.89, 7.49, 24.36], [2.98, 2.85, 36.58], [3.74, 5.13, 35.6], [4.5, 3.61, 33.6], [2.23, 4.37, 32.59], [3.74, 5.13, 30.64], [2.99, 2.86, 29.63], [4.5, 7.4, 26.8], [5.25, 2.1, 27.86], [4.49, 7.4, 36.58], [5.25, 2.1, 35.6], [6.01, 0.58, 33.6], [3.74, 1.34, 32.59], [5.25, 2.1, 30.64], [4.5, 7.4, 29.63], [7.52, 1.34, 26.8], [0.72, 3.61, 27.86], [7.51, 1.34, 36.58], [0.72, 3.61, 35.6], [1.48, 2.1, 33.6], [6.76, 2.86, 32.59], [0.72, 3.61, 30.64], [7.52, 1.34, 29.63], [6.01, 4.37, 26.8], [6.76, 6.64, 27.86], [1.47, 5.88, 36.58], [2.23, 0.58, 35.6], [2.99, 6.64, 33.6], [0.72, 7.4, 32.59], [2.23, 0.58, 30.64], [1.48, 5.89, 29.63], [1.48, 5.89, 26.8], [3.74, 5.13, 27.86], [6.0, 4.37, 36.58], [6.76, 6.64, 35.6], [7.52, 5.13, 33.6], [5.25, 5.89, 32.59], [6.76, 6.64, 30.64], [6.01, 4.37, 29.63], [2.99, 2.86, 26.8], [2.23, 0.58, 27.86]], "relaxed_positions_A": [[1.89, 5.06, 6.62], [1.88, 0.77, 6.71], [4.1, 3.56, 6.68], [7.22, 3.55, 6.68], [3.42, 6.7, 6.67], [0.35, 6.7, 6.67], [5.66, 1.81, 6.91], [5.67, 5.25, 6.92], [5.66, 7.38, 8.04], [3.4, 1.41, 8.22], [0.37, 1.41, 8.22], [1.89, 3.78, 8.4], [7.52, 7.08, 8.57], [0.0, 3.31, 8.6], [3.77, 3.31, 8.6], [3.81, 7.09, 8.57], [5.66, 2.84, 8.9], [4.18, 5.21, 8.96], [7.14, 5.2, 8.95], [1.89, 6.85, 9.02], [1.89, 1.3, 10.25], [1.89, 5.01, 10.37], [4.15, 7.51, 10.47], [7.17, 7.51, 10.47], [3.39, 2.99, 10.52], [0.38, 2.99, 10.52], [5.66, 5.51, 10.66], [5.66, 1.62, 10.78], [5.66, 3.65, 11.92], [3.4, 5.31, 12.03], [0.38, 5.31, 12.03], [1.89, 0.11, 12.16], [0.0, 3.42, 12.4], [0.0, 7.21, 12.4], [3.78, 7.21, 12.4], [3.78, 3.42, 12.4], [5.66, 6.73, 12.65], [4.16, 1.53, 12.78], [7.17, 1.53, 12.78], [1.89, 3.19, 12.89], [1.89, 5.21, 14.04], [1.89, 1.32, 14.14], [4.16, 3.85, 14.28], [7.17, 3.85, 14.28], [3.4, 6.9, 14.31], [0.38, 6.9, 14.31], [5.66, 1.85, 14.45], [5.66, 5.54, 14.55], [5.66, 7.56, 15.7], [3.4, 1.65, 15.81], [0.38, 1.65, 15.81], [1.89, 4.02, 15.94], [0.0, 7.33, 16.19], [0.0, 3.54, 16.19], [3.78, 3.54, 16.19], [3.78, 7.33, 16.19], [5.66, 3.06, 16.43], [4.16, 5.44, 16.56], [7.17, 5.44, 16.56], [1.89, 7.1, 16.67], [1.89, 1.55, 17.82], [1.89, 5.23, 17.93], [4.16, 0.19, 18.07], [7.17, 0.19, 18.07], [3.4, 3.23, 18.09], [0.38, 3.23, 18.09], [5.66, 5.76, 18.23], [5.66, 1.87, 18.34], [5.66, 3.9, 19.48], [3.39, 5.56, 19.61], [0.39, 5.56, 19.6], [1.89, 0.38, 19.75], [7.55, 3.66, 19.97], [0.01, 7.46, 19.98], [3.77, 7.45, 19.99], [3.78, 3.66, 19.98], [5.67, 6.98, 20.27], [4.17, 1.77, 20.38], [7.15, 1.77, 20.37], [1.88, 3.42, 20.48], [1.89, 5.41, 21.67], [1.9, 1.61, 21.83], [4.12, 4.12, 21.86], [7.18, 4.14, 21.84], [3.4, 7.13, 21.91], [0.4, 7.14, 21.9], [5.66, 1.99, 22.11], [5.65, 5.77, 22.2], [5.67, 0.15, 23.5], [3.57, 1.85, 23.43], [0.21, 1.88, 23.4], [1.87, 4.03, 23.58], [0.06, 7.53, 23.76], [7.52, 3.8, 23.7], [3.78, 3.77, 23.74], [3.73, 7.5, 23.79], [5.66, 3.4, 24.04], [4.03, 5.63, 24.19], [7.27, 5.67, 24.15], [1.89, 7.51, 24.35], [2.99, 2.86, 36.59], [3.75, 5.13, 35.61], [4.5, 3.62, 33.61], [2.24, 4.38, 32.6], [3.75, 5.13, 30.64], [3.0, 2.86, 29.62], [4.51, 7.42, 26.81], [5.25, 2.11, 27.87], [4.5, 7.4, 36.59], [5.26, 2.1, 35.61], [6.01, 0.59, 33.61], [3.75, 1.35, 32.6], [5.26, 2.1, 30.65], [4.5, 7.41, 29.64], [7.51, 1.35, 26.77], [0.73, 3.61, 27.87], [7.52, 1.34, 36.59], [0.73, 3.62, 35.61], [1.48, 2.1, 33.61], [6.77, 2.86, 32.6], [0.73, 3.62, 30.64], [7.53, 1.35, 29.62], [6.03, 4.39, 26.85], [6.78, 6.66, 27.87], [1.48, 5.89, 36.59], [2.24, 0.59, 35.61], [2.99, 6.65, 33.61], [0.73, 7.41, 32.6], [2.24, 0.59, 30.64], [1.48, 5.89, 29.65], [1.48, 5.88, 26.85], [3.76, 5.14, 27.85], [6.01, 4.37, 36.59], [6.77, 6.65, 35.61], [7.53, 5.13, 33.61], [5.26, 5.89, 32.6], [6.77, 6.65, 30.65], [6.02, 4.38, 29.65], [2.99, 2.86, 26.77], [2.24, 0.59, 27.85]], "largest_force_eV_per_A": 0.051}, "notes_on_the_results": {"warnings": ["The joined cell has rearranged, moving an atom of Nb in NbAs by 2.1 Å, and another search could end elsewhere.", "Alone, the slab of NbAs has rearranged, moving an atom of Nb by 2.1 Å, much as in the joined cell. Its bare levels are that slab's, and the work is measured against it.", "The new slab is one more start, and not a search of the face's reconstructions, and the second joined cell is one more placing. A lower joined cell would have a higher work, and could have another line-up and dipole. The comparison with measurements had each search's own bare slabs and joined cell, so it doesn't test a work that is found this way.", "The pairs of endings were ranked before this one was started again, and another could come first if it were too. The standard errors don't allow for that, or for a tie between endings."]}, "run_times": ["structure search with the learned potential PET-MAD and D3 (140 atoms): 194 s on 16 vCPUs (AMD EPYC).", "r²SCAN+rVV10 potentials and edges of a bulk crystal in our DFT code (20 atoms): 5 s on 16 vCPUs (AMD EPYC).", "HSE06 band edges of a bulk crystal in our DFT code (20 atoms): 13 s on 16 vCPUs (AMD EPYC).", "r²SCAN+rVV10 relaxation of a slab in our DFT code, 5 runs (40 to 140 atoms): 49 to 498 s each on 16 vCPUs (AMD EPYC, Intel Xeon).", "r²SCAN+rVV10 single point of a slab in our DFT code, 5 runs (40 to 140 atoms): 23 to 334 s each on 16 vCPUs (Intel Xeon).", "r²SCAN+rVV10 single point of a slab in our DFT code, 3 runs (100 to 140 atoms): 88 to 145 s each on 16 vCPUs (AMD EPYC, Intel Xeon).", "r²SCAN+rVV10 single point of a slab in our DFT code, 2 runs (40 atoms): 38 to 47 s each on 8 vCPUs (AMD EPYC).", "potentials and band edges of a bulk crystal in our DFT code, in r²SCAN+rVV10 (20 atoms): 11 s on 16 vCPUs (Intel Xeon).", "r²SCAN+rVV10 relaxation of a slab in our DFT code (40 atoms): 65 s on 8 vCPUs (AMD EPYC).", "search of a film's placings with the learned potential PET-MAD and D3 (140 atoms): 90 s on 16 vCPUs (AMD EPYC).", "r²SCAN+rVV10 relaxation of a slab in our DFT code (140 atoms): 104 s on 16 vCPUs (AMD EPYC).", "HSE06 band edges of NaMgF₃, at listed points and over the zone, in our DFT code (20 atoms): 14 s on 16 vCPUs (AMD EPYC)."]}